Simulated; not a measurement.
{"formula": "SrRu4Bi12", "space_group": "Im-3", "property": "plasma frequency and Fermi velocity", "method": {"name": "r²SCAN+rVV10", "program": "The DFT code and BoltzTraP2 26.3.1", "known_error": "In our tests on 28 metals, its plasma frequencies missed the measured ones by 13% in the median and were mostly too high, most of all in the magnets Fe and FeSn, at 1.7 and 2.6 times the measured."}, "notes": ["BoltzTraP2 interpolated the bands from 213 irreducible k-points. The sums over the Fermi surface are at 300 K, without spin–orbit coupling. The plasma frequency is Drude's, unscreened. All electrons are taken to have one mean free path λ, which isn't calculated. Correlations that make electrons heavier are left out."], "caution": "The crystal's structure or ground state is in some doubt; see the notes after the results.", "values": {"plasma_frequency_eV": 2.1, "rms_fermi_velocity_1e5_m_per_s": 2.42, "resistivity_times_mean_free_path_1e-16_ohm_m2": 31.4}, "structure": {"cell": {"a": 9.692}, "sites": [["Sr", "2a", 0, 0, 0], ["Ru", "8c", 0.25, 0.25, 0.25], ["Bi", "24g", 0, 0.161, 0.3378]], "relaxed_in": "r²SCAN+rVV10", "starting_structure": "a guess, made by putting other elements into another crystal's structure, and relaxing or resizing it with learned potentials"}, "ground_state": {"method": "r²SCAN+rVV10", "program": "dft", "energy_above_hull_meV_per_atom": 56, "magnetic_order": "none"}, "notes_on_the_results": {"notes": ["On their own k-mesh, these sums have 0.77 states per eV and atom at the Fermi level.", "The remaining notes are on the crystal's structure and ground state.", "Spin–orbit coupling takes the ground state's density of states at the Fermi level from 0.76 to 0.49 per eV per atom. So large a change may come from a sharp peak, and is then unreliable."]}, "run_times": {"this_property": ["r²SCAN+rVV10 single point with band energies, 7 runs (17 atoms, 5×5×5 k-mesh): from 12 s (bands at 18 k-points) to 76 s (bands at 320 k-points) on 16 vCPUs (Intel Xeon), summing to 4.6 min.", "BoltzTraP2, band interpolation and Boltzmann transport, 4 runs (17 atoms): from 2 s (7 bands, 18 irreducible k-points) to 2 s (9 bands, 213 irreducible k-points) on 4 vCPUs (AMD EPYC), summing to 8 s.", "Together these used 74 vCPU-minutes."]}}